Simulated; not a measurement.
{"formula": "Ti7Se12", "space_group": "P-1", "property": "magnetic ground state among collinear orders", "method": {"name": "r²SCAN", "program": "dft", "known_error": "On metals with no moment on V to Ni or in an f shell in our tests, it told rightly whether a magnet has a net moment or is an antiferromagnet in 4 of 7, gave moments to 7 of 18 that have no magnetic order, and made weak magnets' moments several times too large. Its competing phases and elements may have used any of our builds. Put on one zero, their energies agreed within 0.13 meV per atom in nine of ten, but about one magnetic run in fifty ended in another state."}, "notes": ["The moments are spins alone, and a site's is that within a sphere whose radius is about 0.4 of its atom's shortest bond.", "A label such as Ti1 counts that element's sites, in the structure's order.", "Without a U, r²SCAN can turn an insulating sulfide or selenide with moments into a metal, as r²SCAN did GaV₄S₈ in our tests, though most such metals had no gap in HSE06 either.", "r²SCAN can give a metal moments that are too large, or that the real one lacks, and can choose the wrong order."], "caution": "Some of these results are doubtful; see the notes after them.", "values": {"magnetic_order": "antiferromagnetic", "kind_of_order_is_decided_in_this_method": true, "net_moment_μB_per_formula_unit": 0.0, "site_moments_μB": {"Ti1": [0.1, -0.1], "Ti2": [0.16, -0.16], "Ti3": [0.17, -0.17], "Ti4": [0.11, -0.11], "Ti5": [0.19, -0.19], "Ti6": [0.68, -0.68], "Ti7": [0.15, -0.15], "Ti8": [0.14, -0.14]}, "list_of_orders": [{"order": "another order", "energy_meV_per_magnetic_atom": -23}, {"order": "spins opposed in none of the Ti2–Ti7 pairs at 3.54 Å, all of the Ti6–Ti7 pairs at 4.81 Å, all of the Ti5–Ti6 pairs at 5.07 Å and all at 5.10 Å", "energy_meV_per_magnetic_atom": -14.6}, {"order": "spins opposed in none of the Ti2–Ti7 pairs at 3.54 Å, all of the Ti7–Ti7 pairs at 3.63 Å and all of the Ti6–Ti7 pairs at 4.81 Å", "energy_meV_per_magnetic_atom": -10.8}, {"order": "parallel spins (0.2 μB on only 2/5 of the Ti)", "energy_meV_per_magnetic_atom": 0}]}, "structure": {"cell": {"a": 7.179, "b": 9.476, "c": 12.411, "alpha": 80.43, "beta": 89.83, "gamma": 79.07}, "sites": [["Ti", "1a", 0, 0, 0], ["Ti", "1d", 0.5, 0, 0], ["Ti", "2i", 0.0809, 0.6653, 0.5042], ["Ti", "2i", 0.1718, 0.3202, 0.9989], ["Ti", "2i", 0.2508, 0.9964, 0.507], ["Ti", "2i", 0.3194, 0.7236, 0.7358], ["Ti", "2i", 0.3339, 0.6701, 1.0006], ["Ti", "2i", 0.4181, 0.3353, 0.4947], ["Se", "2i", 0.0253, 0.8645, 0.6288], ["Se", "2i", 0.0623, 0.7511, 0.1232], ["Se", "2i", 0.1058, 0.5821, 0.8776], ["Se", "2i", 0.1317, 0.4758, 0.3753], ["Se", "2i", 0.1995, 0.1971, 0.6207], ["Se", "2i", 0.2296, 0.08, 0.1239], ["Se", "2i", 0.2712, 0.9183, 0.8722], ["Se", "2i", 0.2986, 0.8025, 0.3842], ["Se", "2i", 0.3692, 0.5172, 0.6296], ["Se", "2i", 0.396, 0.4156, 0.1262], ["Se", "2i", 0.4392, 0.2491, 0.8758], ["Se", "2i", 0.4584, 0.1357, 0.3717]], "relaxed_in": "r²SCAN", "starting_structure": "a guess, made by putting other elements into another crystal's structure, and relaxing or resizing it with learned potentials"}, "ground_state": {"method": "r²SCAN", "program": "dft", "energy_above_hull_meV_per_atom": 7}, "notes_on_the_results": {"notes": ["By their coarse meshes of k-points, the list's energies can be several meV off.", "Spins are parallel out to 7.37 Å, and opposed in all of the Ti6–Ti6 pairs at 7.93 Å and in all at 7.96 Å. That leaves out the Ti atoms with smaller moments. The spins form (001) layers 5.8 to 6.5 Å apart, two up and two down. The pairs that Se bridges at over 140° are Ti–Se–Ti at 5.11 Å (172°), all opposed.", "This is the lowest state found from 34 collinear starts. The list's distances and energies, per magnetic atom, are from rougher runs with fewer k-points, on the structure relaxed from parallel spins. The order that ends lowest has all of Ti5–Ti5 at 3.57 Å, all of Ti5–Ti6 at 5.07 Å and all at 5.10 Å opposed. With the two compared states relaxed and with the full k-points, this state lies 29 meV per magnetic atom below parallel spins. The list leaves out further states, from −9.9 up. The atoms that count as magnetic here are 1/7 of the Ti."]}}